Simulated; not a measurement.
{"material": "P-3m1 Ni₂In₃(10-10) on C2/c CaAl₄O₇(100)", "family": "metals on semiconductors and insulators", "design": {"substrate": "CaAl4O7", "film": "Ni2In3", "fit": 1}, "method": "One abrupt interface between two stoichiometric slabs in vacuum, at 0 K, with the film strained to the substrate. Indices are on the axes of each space group's standard setting. Each crystal was relaxed beforehand in r²SCAN+rVV10 in VASP. The learned potential PET-MAD ranked its faces and endings, and with D3 chose the arrangement, and but for magnetic metals and some other magnets set the film's thinning and inner displacements and each slab's far face, which DFT holds as they are. r²SCAN+rVV10 in our DFT code (PAW, 480 eV, dipole correction) relaxed up to 6 Å on each side of the interface, and the same atoms of each slab alone, for up to three pairs of endings. The values are those of the pair with the highest work of separation less the cost of its two cuts, which is the potential's less what the bare slabs gain in DFT. Band edges are those of the unstrained bulk crystals in HSE06, plus any spin–orbit shift from r²SCAN in VASP, lined up by the atoms' potentials in each slab's middle, and followed to the interface along any field there.", "check_against_measurements": {"summary": "The barriers were compared with published measurements on 249 pairs, whatever face was measured and with a pair's two barriers related by its measured gap, and were 0.45 eV off for electrons and 0.53 for holes (root mean square), with the largest misses on wide gaps. Their differences between two substrates under one metal beat predicting none, though for electrons only narrowly without the gaps of over 5 eV, but those between two metals on one substrate didn't: they were 0.44 eV off against 0.38, though 70% of those measured at 0.2 eV or more had the right sign. The works were compared with those of 62 pairs, mostly from liquid drops on ceramics or glass and then raised by 28% (the median by which the solid metals' calculated surface energies exceed their liquids' measured surface tensions), and were 0.76 J/m² too high on average, most of all on nitrides, SiC and diamond, and their differences were worse than predicting none (1.04 against 0.54 J/m²). The dipole is unchecked. Where two metals' barriers were calculated to differ by 0.65 eV or more, the measured difference was typically a third of that, so a ranking of metals is the calculation's, and may not hold in real contacts. The 25 electron barriers that were calculated at 0.6 eV or less, with 1.5 eV or more for holes, were 0.5 eV too low on average. About a fifth of the library was added after this comparison: most of its magnets, ordered alloys and semimetals, every crystal of over 24 atoms, and those with Pr, Nd or a noble gas. Eleven electron barriers with those metals, seven of them Cr's, were then 0.77 eV off, or 0.43 without Cr on BN, which was 2.2 eV too low. Three more were stopped unfinished.", "properties": {"electron barrier": {"bar": "missed, with an error in a change of substrate of 0.63 eV, against a bar of 0.40 and 1.31 for predicting no change", "least_change_taken_as_resolved": "0.65 eV"}, "hole barrier": {"bar": "missed, with an error in a change of substrate of 0.80 eV, against a bar of 0.40 and 1.71 for predicting no change", "least_change_taken_as_resolved": "0.8 eV"}}, "failed": {"a barrier's change between two metals on one substrate": "an error of 0.44 eV, against a bar of 0.40 and 0.38 for predicting no change", "work of separation": "an error in a change of 1.04 J/m², against a bar of 0.45 and 0.54 for predicting no change"}}, "known_limit": "Against measurements of liquid metals on crystals with a gap, this method's works of separation did worse than predicting no change. They are those of ideal, clean faces, and can be many times the measured ones, above all on diamond, SiC and nitrides.", "warnings": ["Nothing tests how far the two crystals would react in time, or whether this interface could be grown. Other faces, endings or oxygen contents can give very different values."], "caution": "Some of these results are doubtful; see the notes after them.", "substrate": {"formula": "CaAl4O7", "space_group": "C2/c", "lattice_lengths_A": [12.825, 8.862, 5.441], "face": "(100)", "cells_in_the_ending": 1, "outer_planes_before_relaxing": "CaO, Al₂O₄ at 1.4 Å, Al₂ at 2.0 Å, O₂ at 2.4 Å (the cut goes through a plane of Ca₂O₂, and leaves it partly filled, with CaO)", "on_the_relaxed_bare_face": "each element's outermost atom lies at a depth of 0.0 Å for O, 0.4 Å for Ca and 1.1 Å for Al", "hse06_gap_eV": 5.88, "r2scan_rvv10_gap_without_spin_orbit_coupling_eV": 4.73, "spin_orbit_coupling_included": false, "bare_ionisation_energy_eV": 6.99, "bare_electron_affinity_eV": 1.11}, "film": {"formula": "Ni2In3", "space_group": "P-3m1", "lattice_lengths_A": [4.377, 4.377, 5.264], "face": "(10-10)", "cells_in_the_ending": 1, "outer_planes_before_relaxing": "NiIn, NiIn at 1.3 Å, In at 2.5 Å", "on_the_relaxed_bare_face": "each element's outermost atom lies at a depth of 0.0 Å for In and 0.1 Å for Ni", "note": "The lattice lengths are the unstrained crystal's, and the bare levels the strained film's.", "bare_work_function_eV": 4.3}, "fit": "2 cells of Ni₂In₃(10-10) on 1 of CaAl₄O₇(100), with [0001] along [001], in 48.2 Å² and 112 atoms; the film is strained by +3.4% and +1.2% in the plane and −1.5% along its normal", "values": {"electron_barrier_eV": 2.12, "hole_barrier_eV": 3.76, "work_of_separation_J_per_m2": 0.94, "shortest_distance_across_A": 1.9, "interface_dipole_eV": 1.07}, "standard_errors": {}, "definitions": {"electron_barrier_eV": "The substrate's conduction edge less the Fermi level.", "hole_barrier_eV": "The Fermi level less the substrate's valence edge.", "work_of_separation_J_per_m2": "The energy to part the interface into two relaxed slabs, with the film still strained.", "shortest_distance_across_A": "The shortest distance between an atom of the substrate and one of the film.", "interface_dipole_eV": "How far joining raises the film's levels against the substrate's, from where a common vacuum level puts them."}, "search": ["the learned potential PET-MAD, with D3's dispersion, relaxed 32 placings of 2 pairs of endings, and has a work of separation of 0.99 J/m² for this one", "CaAl₄O₇ ends, before relaxing and in one cell of its face, in CaO, Al₂O₄ at 1.4 Å, Al₂ at 2.0 Å, O₂ at 2.4 Å (the cut goes through a plane of Ca₂O₂, and leaves it partly filled, with CaO)", "Ni₂In₃ ends, before relaxing and in one cell of its face, in NiIn, NiIn at 1.3 Å, In at 2.5 Å"], "other_endings": ["in the same DFT with Ni₂In₃ ending in In, NiIn at 1.3 Å, NiIn at 2.5 Å, which ranks 0.20 J/m² behind: electron barrier 2.31 eV, hole barrier 3.57 eV, dipole +0.74 eV and work of separation 0.73 J/m², with a bare work function of 4.16 eV for Ni₂In₃ and In–O nearest across (its joined cell's furthest atom, of O, moved 0.75 Å)"], "bonding": "shortest distance across 1.90 Å (Ni–O, the film's atom first); contacts within 1.17 times their covalent radii and 0.7 Å of both atoms' shortest: Ni–O 4.1 per nm² at 1.90–2.16 Å, In–O 2.1 per nm² at 2.20 Å, Ni–Al 2.1 per nm² at 2.50 Å, Ni–Ca 2.1 per nm² at 2.95 Å, In–Ca 4.1 per nm² at 3.23–3.57 Å", "structure": {"cell_A": [[5.441, 0.0, 0.0], [0.0, 8.862, 0.0], [0.0, 0.0, 46.08]], "symbols": "Ca O O O O O Al Al Al Al O O O O Al Al Al Al O O O O Ca Ca O O O O O O Al Al Al Al O O O O Al Al Al Al O O O O Ca Ca O O O O O O Al Al Al Al O O O O Al Al Al Al O O O O Ca O In Ni In Ni In In Ni In Ni In In Ni In Ni In In Ni In Ni In In Ni In Ni In In Ni In Ni In In Ni In Ni In In Ni In Ni In", "substrate_atoms": 72, "positions_from_the_learned_potential_A": [[4.06, 6.54, 7.12], [3.19, 8.64, 6.7], [0.12, 5.06, 7.75], [3.0, 4.48, 7.52], [2.23, 6.87, 8.39], [4.98, 2.26, 7.59], [1.89, 8.49, 7.97], [4.22, 0.77, 7.78], [1.7, 5.21, 8.38], [4.45, 3.76, 8.18], [0.09, 8.49, 8.42], [2.78, 0.88, 8.86], [1.53, 4.71, 10.07], [4.25, 3.86, 10.02], [0.11, 8.08, 10.31], [2.83, 0.8, 10.6], [5.41, 4.89, 10.92], [2.74, 3.84, 10.99], [4.89, 6.55, 10.81], [2.26, 2.24, 11.31], [1.69, 8.39, 11.0], [4.46, 0.39, 11.03], [0.4, 1.71, 12.45], [3.12, 7.16, 12.45], [0.4, 4.14, 12.45], [3.12, 4.72, 12.45], [1.82, 0.47, 13.86], [4.54, 8.4, 13.86], [4.12, 2.26, 13.91], [1.4, 6.6, 13.91], [3.6, 3.91, 13.93], [0.88, 4.95, 13.93], [3.44, 0.77, 14.45], [0.72, 8.1, 14.45], [2.04, 3.93, 14.82], [4.76, 4.94, 14.82], [3.33, 0.5, 16.22], [0.61, 8.36, 16.22], [1.93, 3.66, 16.59], [4.65, 5.2, 16.59], [1.76, 0.52, 17.11], [4.48, 8.34, 17.11], [1.25, 2.17, 17.13], [3.97, 6.69, 17.13], [3.54, 3.96, 17.18], [0.82, 4.9, 17.18], [2.24, 6.14, 18.59], [4.96, 2.73, 18.59], [2.24, 8.57, 18.59], [4.96, 0.29, 18.59], [3.67, 4.91, 19.98], [0.93, 3.98, 20.05], [0.5, 6.72, 20.1], [3.2, 2.18, 19.94], [5.42, 8.36, 20.09], [2.7, 0.54, 20.05], [5.26, 5.21, 20.61], [2.58, 3.66, 20.54], [3.88, 8.49, 21.02], [1.18, 0.45, 21.02], [5.21, 4.93, 22.41], [2.57, 3.79, 22.31], [3.64, 8.13, 22.75], [0.92, 0.71, 22.78], [3.62, 4.9, 23.26], [0.95, 3.73, 23.05], [3.07, 6.51, 22.94], [0.24, 2.22, 23.11], [5.23, 8.37, 23.39], [2.39, 0.17, 23.61], [1.2, 6.81, 24.1], [1.33, 4.6, 24.51], [1.52, 2.41, 39.38], [1.02, 4.62, 38.13], [3.7, 4.62, 38.18], [2.52, 2.4, 36.86], [5.25, 2.41, 36.85], [1.79, 4.62, 35.64], [0.98, 2.4, 34.41], [3.67, 2.4, 34.37], [2.54, 0.18, 33.15], [5.29, 0.19, 33.18], [1.77, 2.4, 31.92], [0.99, 4.63, 30.69], [3.68, 4.62, 30.66], [2.55, 2.42, 29.44], [5.26, 2.41, 29.44], [1.85, 0.18, 28.24], [0.96, 2.36, 27.11], [3.53, 2.35, 26.78], [2.45, 0.19, 25.73], [5.26, 0.26, 25.9], [1.52, 6.84, 39.38], [1.02, 0.19, 38.13], [3.7, 0.19, 38.18], [2.52, 6.84, 36.86], [5.25, 6.84, 36.85], [1.79, 0.19, 35.64], [0.98, 6.83, 34.41], [3.67, 6.83, 34.37], [2.54, 4.61, 33.15], [5.29, 4.62, 33.18], [1.77, 6.83, 31.92], [0.99, 0.19, 30.69], [3.68, 0.19, 30.66], [2.55, 6.82, 29.43], [5.26, 6.83, 29.43], [1.87, 4.63, 28.19], [0.95, 6.89, 27.05], [3.59, 6.87, 26.77], [2.87, 4.58, 25.62], [5.3, 4.55, 26.13]], "relaxed_positions_A": [[4.06, 6.54, 7.12], [3.19, 8.64, 6.7], [0.12, 5.06, 7.75], [3.0, 4.48, 7.52], [2.23, 6.87, 8.39], [4.98, 2.26, 7.59], [1.89, 8.49, 7.97], [4.22, 0.77, 7.78], [1.7, 5.21, 8.38], [4.45, 3.76, 8.18], [0.09, 8.49, 8.42], [2.78, 0.88, 8.86], [1.53, 4.71, 10.07], [4.25, 3.86, 10.02], [0.11, 8.08, 10.31], [2.83, 0.8, 10.6], [5.41, 4.89, 10.92], [2.74, 3.84, 10.99], [4.89, 6.55, 10.81], [2.26, 2.24, 11.31], [1.69, 8.39, 11.0], [4.46, 0.39, 11.03], [0.4, 1.71, 12.45], [3.12, 7.16, 12.45], [0.4, 4.14, 12.45], [3.12, 4.72, 12.45], [1.82, 0.47, 13.86], [4.54, 8.4, 13.86], [4.12, 2.26, 13.91], [1.4, 6.6, 13.91], [3.6, 3.91, 13.93], [0.88, 4.95, 13.93], [3.44, 0.77, 14.45], [0.72, 8.1, 14.45], [2.04, 3.93, 14.82], [4.76, 4.94, 14.82], [3.33, 0.5, 16.22], [0.61, 8.36, 16.22], [1.93, 3.66, 16.59], [4.65, 5.2, 16.59], [1.76, 0.52, 17.11], [4.48, 8.34, 17.11], [1.25, 2.17, 17.13], [3.97, 6.69, 17.13], [3.54, 3.96, 17.18], [0.82, 4.9, 17.18], [2.24, 6.14, 18.59], [4.96, 2.73, 18.59], [2.24, 8.57, 18.59], [4.96, 0.29, 18.59], [3.66, 4.9, 19.96], [0.93, 3.98, 20.02], [0.48, 6.71, 20.07], [3.18, 2.17, 19.92], [5.42, 8.36, 20.09], [2.69, 0.54, 20.06], [5.25, 5.21, 20.61], [2.57, 3.66, 20.54], [3.87, 8.48, 21.01], [1.17, 0.45, 21.02], [5.2, 4.89, 22.39], [2.55, 3.78, 22.31], [3.65, 8.1, 22.75], [0.93, 0.7, 22.79], [3.6, 4.87, 23.28], [0.94, 3.72, 23.07], [3.06, 6.48, 22.9], [0.24, 2.2, 23.13], [5.25, 8.33, 23.37], [2.4, 0.15, 23.58], [1.24, 6.82, 24.14], [1.32, 4.62, 24.49], [1.56, 2.43, 39.36], [1.06, 4.64, 38.11], [3.74, 4.64, 38.17], [2.56, 2.43, 36.85], [5.29, 2.43, 36.84], [1.83, 4.64, 35.63], [1.02, 2.42, 34.4], [3.71, 2.42, 34.35], [2.58, 0.2, 33.14], [5.33, 0.21, 33.17], [1.81, 2.42, 31.91], [1.03, 4.65, 30.68], [3.72, 4.64, 30.65], [2.58, 2.43, 29.44], [5.3, 2.43, 29.44], [1.85, 0.2, 28.23], [1.01, 2.41, 27.11], [3.61, 2.35, 26.84], [2.5, 0.22, 25.74], [5.3, 0.27, 25.91], [1.56, 6.86, 39.36], [1.06, 0.21, 38.11], [3.74, 0.21, 38.17], [2.56, 6.86, 36.85], [5.29, 6.86, 36.84], [1.83, 0.21, 35.63], [1.02, 6.86, 34.4], [3.71, 6.85, 34.35], [2.58, 4.63, 33.14], [5.33, 4.64, 33.17], [1.81, 6.85, 31.91], [1.03, 0.22, 30.68], [3.72, 0.21, 30.65], [2.58, 6.85, 29.43], [5.29, 6.85, 29.43], [1.9, 4.65, 28.2], [0.98, 6.89, 27.08], [3.62, 6.9, 26.8], [2.84, 4.57, 25.64], [5.3, 4.58, 26.14]], "largest_force_eV_per_A": 0.038}, "notes_on_the_results": {"warnings": ["CaAl₄O₇'s bare levels, and so the dipole, are those of its partly filled plane, and may be far from a real surface's. So may the line-up, where the crystals hardly bond."]}, "run_times": ["structure search with the learned potential PET-MAD and D3 (112 atoms): 312 s on 16 vCPUs (AMD EPYC).", "r²SCAN+rVV10 potentials and edges of a bulk crystal in our DFT code (24 atoms): 5 s on 16 vCPUs (AMD EPYC).", "HSE06 band edges of a bulk crystal in our DFT code (24 atoms): 12 s on 16 vCPUs (AMD EPYC).", "r²SCAN+rVV10 relaxation of a slab in our DFT code, 5 runs (40 to 112 atoms): 46 to 347 s each on 16 vCPUs (Intel Xeon).", "r²SCAN+rVV10 single point of a slab in our DFT code, 5 runs (40 to 112 atoms): 40 to 324 s each on 16 vCPUs (Intel Xeon)."]}